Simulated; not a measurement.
{"series": "Selective deposition: RuCpEt(CO)₂ [dicarbonyl(cyclopentadienyl)(ethyl)ruthenium] on a layer of BuSH [butanethiol] on each surface", "what_changes": "the surface", "about": "These values are gathered from the members' own records, and the series may have further members that aren't given here. A pair of members is compared in the methods that have both. The methods disagree on it if two put it in opposite orders, each by more than any stated margin, and it's otherwise too close to tell if one is within that margin. Signs are counted likewise. A percentage is null where the mean size is within the margin. Agreement between methods doesn't show that they're right.", "quantities": [{"quantity": "the whole precursor's adsorption energy on the full layer, in eV", "methods_and_checks": ["Plane-wave PAW DFT on slabs in the DFT code. Learned potentials proposed the structures, r²SCAN+rVV10 converged them, and any other method is a single point on those. Energies have no zero-point terms. Each member has the fastest of its searched reactions, by transition-state theory at 250 °C and 10 Pa, so the sort can change along the series. A product can fall back until its by-product leaves, or until a further step uses it up, which is assumed to take a second. An H atom that splits off an arriving molecule on a metal is assumed not to return. The layer is one packing in a small periodic cell, on an ideal slab, and a missing molecule repeats in every cell. A real layer has a range of gaps, and boundaries and dirt, and can spread aside to make room. A co-reactant can also change it, as by hydrolysing a silane's remaining ligands. So these numbers don't say whether a real film grows. No barrier in a layer has been checked against a measurement. Forty cases on layers were searched again, from another seed and with twice the effort. In r²SCAN+rVV10, 76 bound states moved by 0.06 eV on average (5% of the binding), and three were lower by 0.2 to 0.9 eV. 126 reactions' tops moved by 0.15 eV (13% of their mean distance from the gas's level): 12 were lower by 0.2 to 1.3 eV, and 14 higher by 0.2 to 1.0. So the fastest rate at 250 °C moved over a hundredfold on 17 of 75 faces. Both searches share their potentials and their rules for sites, and can miss the same path. These are calculated steps on ideal slabs, and no forecast of whether or where a film grows, even where the methods agree. A rule that we built on such steps called 22 of 50 published cases of selective deposition rightly (44%), where always saying “no selectivity” gets 25."], "members": [{"member": "bare Ru(0001)", "r²SCAN+rVV10": -0.41, "rev-vdW-DF2": -0.3, "optB88-vdW": -0.49}]}, {"quantity": "the energy of the fastest reaction's top on the full layer, from the reactants, in eV"}, {"quantity": "the whole precursor's adsorption energy on the layer with one molecule missing, in eV", "methods_and_checks": ["Plane-wave PAW DFT on slabs in the DFT code. Learned potentials proposed the structures, r²SCAN+rVV10 converged them, and any other method is a single point on those. Energies have no zero-point terms. Each member has the fastest of its searched reactions, by transition-state theory at 250 °C and 10 Pa, so the sort can change along the series. A product can fall back until its by-product leaves, or until a further step uses it up, which is assumed to take a second. An H atom that splits off an arriving molecule on a metal is assumed not to return. The layer is one packing in a small periodic cell, on an ideal slab, and a missing molecule repeats in every cell. A real layer has a range of gaps, and boundaries and dirt, and can spread aside to make room. A co-reactant can also change it, as by hydrolysing a silane's remaining ligands. So these numbers don't say whether a real film grows. No barrier in a layer has been checked against a measurement. Forty cases on layers were searched again, from another seed and with twice the effort. In r²SCAN+rVV10, 76 bound states moved by 0.06 eV on average (5% of the binding), and three were lower by 0.2 to 0.9 eV. 126 reactions' tops moved by 0.15 eV (13% of their mean distance from the gas's level): 12 were lower by 0.2 to 1.3 eV, and 14 higher by 0.2 to 1.0. So the fastest rate at 250 °C moved over a hundredfold on 17 of 75 faces. Both searches share their potentials and their rules for sites, and can miss the same path. These are calculated steps on ideal slabs, and no forecast of whether or where a film grows, even where the methods agree. A rule that we built on such steps called 22 of 50 published cases of selective deposition rightly (44%), where always saying “no selectivity” gets 25."], "members": [{"member": "bare Ru(0001)", "r²SCAN+rVV10": -0.6, "rev-vdW-DF2": -0.53, "optB88-vdW": -0.81}]}, {"quantity": "the energy of the fastest reaction's top on the layer with one molecule missing, from the reactants, in eV"}]}